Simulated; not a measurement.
{"formula": "YAl5", "space_group": "P6_322", "property": "orbital make-up of the electronic states", "method": {"name": "r²SCAN, with Löwdin's projections of the states", "program": "our DFT code", "known_error": "In our tests on 61 crystals, our DFT code and VASP agreed within 0.05 eV on a centre and 1 point on a share nine times in ten, but another choice of orbitals often changes a share by 10 to 60% of itself, and typically moves a centre by 0.1 eV, or by 0.3 for an early metal's d and 0.7 for a metal's p."}, "notes": ["Our DFT code projects the states on free atoms' orbitals, made orthogonal by Löwdin's method, and our own script averages over energy, so counts and shares are approximate.", "A shell's centre is the mean energy of the middle 80% of its filled states, over all its element's atoms, and its marks are the means around their 10% and 90% points. Its count includes its share of the bonds, so a formally empty shell has one too.", "Energies are from the Fermi level, and states are counted down to −17 eV. A shell may have gaps between its marks, so its centre is a mean and needn't be a level. Weight in a distant band can pull a mark far out, and the centre too.", "Densities of states are of both spins, and are converged to about 5%, except beside narrow peaks and in dips. Those at the Fermi level are averaged over about 0.1 eV, so beside a steep edge they take in its tail.", "The rest of the states lies in shells that aren't named, such as most elements' outer s, or in no orbital, as between the atoms. Most metals' empty p shells aren't projected on, so their neighbours' counts and shares take in part of that weight.", "The d shell of Y is wide enough to take in part of the neighbours' states, so its weight in the filled states and at the Fermi level can be too high."], "values": {"filled_shells": {"Y 4d": {"electrons_per_atom": 2.4, "centre_eV": -2.28, "lower_mark_eV": -6.2, "upper_mark_eV": -0.4}, "Al 3p": {"electrons_per_atom": 2.1, "centre_eV": -3.8, "lower_mark_eV": -8.0, "upper_mark_eV": -0.8}}, "states_at_the_fermi_level_per_eV_per_atom": 0.37, "mean_states_per_eV_per_atom_in_ranges_from_the_fermi_level": {"−1.5 to 0 eV": 0.44, "−0.3 to 0 eV": 0.37, "0 to 0.3 eV": 0.37, "0 to 1.5 eV": 0.44}, "shares_at_the_fermi_level_percent": {"Al 3p": 47, "Y 4d": 30, "the rest": 23}, "states_at_the_fermi_level_per_eV_per_atom_of_its_element": {"Y 4d": 0.67, "Al 3p": 0.21}}, "structure": {"cell": {"a": 5.381, "c": 17.575}, "sites": [["Y", "4f", "1/3", "2/3", 0.1502], ["Al", "4e", 0, 0, 0.1126], ["Al", "4f", "1/3", "2/3", 0.6208], ["Al", "6g", 0.6387, 0, 0], ["Al", "6h", 0.8345, 0.669, 0.25]], "relaxed_in": "r²SCAN", "starting_structure": "a guess, made by putting other elements into another crystal's structure, and relaxing or resizing it with learned potentials"}, "ground_state": {"method": "r²SCAN", "program": "our DFT code", "energy_above_hull_meV_per_atom": 41, "magnetic_order": "none"}, "notes_on_the_results": {"notes": ["Within 1.5 eV of the Fermi level the density of states, per eV and atom and averaged over about 0.1 eV, is highest (0.56) at +0.90 eV. Within 1.5 eV of the Fermi level it is lowest (0.35) at +0.30 eV."]}, "run_times": {"this_property": ["Our DFT code, r²SCAN single point with density of states (24 atoms, 192 k-points, 784-point k-mesh for the density of states): 34 s on 16 vCPUs (AMD EPYC)."]}}